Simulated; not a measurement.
{"series": "Ar in place of Ta at the dislocations of Ta", "what_changes": "the dislocation", "about": "These values are gathered from the members' own records, and the series may have further members that aren't given here. A pair of members is compared in the methods that have both. The methods disagree on it if two put it in opposite orders, each by more than any stated margin, and it's otherwise too close to tell if one is within that margin. Signs are counted likewise. A percentage is null where the mean size is within the margin. Agreement between methods doesn't show that they're right.", "quantities": [{"quantity": "the binding energy at the best place found, in eV (positive for attraction)", "methods_and_checks": ["Plane-wave PAW DFT, on periodic arrays of dislocations 1 to 4 nm apart. PBEsol relaxed the structures, or RPBE those of Fe, Co and Ni, and the other methods are single points. This kind of calculation narrowly missed its check against measurements. r²SCAN gave 9 of 13 bindings within a factor of 1.5 (median error 18%), while H in Al, N in Fe, O in Ta and Ag in Al were 36 to 70% too weak. Differences between like cases had 13 of 16 signs right, but a median error of 53%, where 50% was allowed. That covers only the hosts Al, Fe, Ni, Cu, Ag, Ta and W."], "members": [{"member": "1/2⟨111⟩ 71° mixed dislocation", "PBEsol": 1.05, "r²SCAN": 1.06, "RPBE": 0.93}, {"member": "1/2⟨111⟩ edge dislocation", "PBEsol": 1.13, "r²SCAN": 1.17, "RPBE": 1.24}, {"member": "1/2⟨111⟩ screw dislocation", "PBEsol": 0.57, "r²SCAN": 0.54, "RPBE": 0.58}, {"member": "⟨100⟩ edge dislocation", "PBEsol": 2.15, "r²SCAN": 2.29, "RPBE": 2.27}], "agreement": {"margin": 0.03, "all methods": {"on_each_member's_sign": {"agree": 4, "disagree": 0}, "on_each_pair's_order": {"agree": 6, "disagree": 0}}, "r²SCAN against PBEsol": {"on_each_member's_sign": {"agree": 4, "disagree": 0}, "on_each_pair's_order": {"agree": 6, "disagree": 0}, "mean_difference": 0.04, "mean_absolute_difference_as_percent_of_the_mean_size": 4.5, "mean_absolute_difference_in_changes_between_members_as_percent_of_their_mean_size": 11.2}, "RPBE against PBEsol": {"on_each_member's_sign": {"agree": 4, "disagree": 0}, "on_each_pair's_order": {"agree": 6, "disagree": 0}, "mean_difference": 0.03, "mean_absolute_difference_as_percent_of_the_mean_size": 7.3, "mean_absolute_difference_in_changes_between_members_as_percent_of_their_mean_size": 17.0}}}]}